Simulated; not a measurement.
{"title": "Electromigration barriers: the Zr interstitial in Zr3Al", "crystal": {"formula": "Zr3Al", "structure": "L12", "space group": "Pm-3m (221)", "r²SCAN conventional cell's edges in Å, and its angles": [4.377, 4.377, 4.377, 90.0, 90.0, 90.0]}, "method": "Plane-wave PAW DFT in our DFT code, in a periodic cell of 128 sites, at the perfect crystal's lattice at 0 K, with no spin–orbit coupling or zero-point energy. The learned potential PET-MAD proposed the starting structures, and gives none of the values. Structures and vibrations are r²SCAN's, without spin, with 0.25 eV of Gaussian smearing and k-points about 0.25 Å⁻¹ apart. Energies are single points on an interpolated mesh that is three times as fine, extrapolated from 0.15 eV of smearing to none, each with a search for lower electronic and magnetic states at 0.36 Å⁻¹. PBEsol and RPBE take those structures, scaled to their own volumes of the crystal. The smooth cutoff's middle is 360 eV in r²SCAN and 360 eV in the others. Each energy is corrected to zero pressure, by r²SCAN's stress and bulk modulus. In our usual cell, of 108 sites, one of the defect's hops couldn't be followed, so the whole search was repeated in this wider one. The runs below include every cell's, and our tests of size began from the usual cells. The chemical potentials, and the isolated defects of its binding energy, come from a bulk cell of 108 sites, with this defect's own free energy taken from the wider one. The vibrations of form 2 and the saddle of hop 5 were run separately, in 18 minutes on an H100, and aren't among its listed runs.", "lab_check": "This method missed its lab check. The main method differed from the measured values of 12 energies of vacancies' formation and migration by 12% on average; 5 elements' activation energies of self-diffusion by 3% on average; 5 elements' diffusion coefficients at high temperatures by a factor of 6.9 on average (all too low); 7 tracers' activation energies in compounds by 27% on average (5 too high); and 4 tracers' diffusion coefficients in compounds by a factor of 110 on average (all too low). Those are in Al, Co, Cu, Mo, MoSi2, Ni2Si, Ni3Al, NiAl, TiAl and W, and we found no firm value for Ru, Rh or Ir. Only the compounds' tracers were outside our limits. Compounds were taken as exactly stoichiometric, though a slight excess of one element can move their energies by more than these misses.", "our_tests": "In r²SCAN, in five or six crystals of high symmetry, cells of over twice the size moved 24 single defects' formation energies by 2% on average (0.13 eV at most), and 10 vacancies' barriers by 2% (0.08 eV). One of those cells' 9 searches for an interstitial missed its lowest form, by 0.2 eV. Denser k-points moved such energies by under 1% on average, and prefactors by up to threefold. A second search, on another potential, repeated 20 of 20 defects' barriers, and VASP's single points differed on 13 by under 1% on average (0.04 eV at most). A search can still miss a lower form or route. ", "about": "As this defect travels it carries 1 Zr atom with it. A migration barrier is the highest saddle of the lowest route found on which the defect advances without end, over the lowest form that has the same atoms, which needn't lie on that route. How much it carries depends on its number too, so the activation energy adds its formation energy, with atoms taken from or given to the bulk. That is an effective energy at 300 °C, with the chemical potentials that the bulk's single defects set at the exact composition. Rates are from classical harmonic transition-state theory, with the forms in equilibrium with each other, and are poor for barriers under about 0.15 eV. All methods use r²SCAN's vibrations of all the free atoms, in which any mode under 1.0 THz counts as that, but for a saddle's unstable one. Diffusion is that of a walk on the listed hops. A hop with no prefactor of its own takes that of r²SCAN's limiting one, and a form with no vibrations of its own takes the entropy of r²SCAN's lowest. The walk's count of parallel paths can be threefold off. The temperatures stand for a working chip, an accelerated test and the hottest step in making its wiring, at zero pressure. The current's force isn't calculated here. Lengths are in Å, volumes in Å³, charges in e and moments in μB. Bader charges are rough, and are left out where the program found their basins unstable. In r²SCAN the Zr interstitial rests at 0 K as Zr on Al's site and Al interstitial, which is 0.73 eV lower, and its barrier counts from there.", "search": {"about": "The potential tried the extra atom's hops, alone and in exchange with a neighbour. The defect could have at most two further misplaced atoms or empty sites, within about 5 Å. It sought no saddle over 7 eV. r²SCAN screened the likely hops by single points, and refined the lowest routes by climbing-image elastic bands.", "on the potential": {"forms": 4, "elastic bands": 184}, "in r²SCAN": {"single points": 13, "relaxations": 5, "elastic bands": 9}}, "effective formation energy of its lowest form, eV": {"r²SCAN": 4.23, "PBEsol": 4.39, "RPBE": 3.97, "spread": "0.42 eV, or 10% of their mean size"}, "binding energy of form 1 against its parts far apart (Zr on Al's site and Al interstitial), in eV, positive if bound": {"r²SCAN": 0.48, "PBEsol": 0.52, "RPBE": 0.51}, "supercell": [[8.7549, 8.7549, 8.7549], [8.7549, -8.7549, -8.7549], [-8.7549, 8.7549, -8.7549]], "perfect crystal, in r²SCAN": {"Al": {"mean Bader charge": -1.25, "mean Bader volume": 24.4}, "Zr": {"mean Bader charge": 0.42, "mean Bader volume": 19.8}}, "forms, with energies over each method's lowest": [{"form": 1, "energy, eV": {"r²SCAN": 0.0, "PBEsol": 0.0, "RPBE": 0.0}, "in r²SCAN": {"parts": [{"part": "Zr on Al's site", "neighbours": {"Al": "1 at 2.84", "Zr": "4 at 3.16, 8 at 3.21"}}, {"part": "Al interstitial", "neighbours": {"Al": "1 at 2.35", "Zr": "4 at 2.64, 1 at 2.84"}}], "the parts' distances from each other, from an antisite's lattice site": [2.85], "other atoms far off any site, with that distance": [["Al", 0.83]], "structure": {"elements, in order": "Al32Zr97", "positions": [[-4.3776, 4.3767, -8.7653], [-4.3777, 4.3766, -4.386], [-4.3777, 8.6802, -4.4656], [-0.0242, -0.0248, -13.1417], [0.033, 0.0325, -8.758], [0.0237, 0.0232, -4.3868], [-0.0336, -0.0341, -0.0031], [0.0057, 4.3767, -8.754], [-0.023, 4.3766, -4.3317], [-0.0144, 4.3765, -0.0003], [0.0237, 8.7302, -4.3867], [-0.0337, 8.7875, -0.0032], [-0.0061, 13.1316, 0.0008], [4.3771, -4.3784, -8.7654], [4.3772, -4.3783, -4.3859], [4.3772, 0.0051, -8.7542], [4.3772, -0.0235, -4.3319], [4.3773, -0.0149, -0.0002], [4.3768, 4.3769, -7.9266], [4.3771, 4.3766, -4.3512], [4.3771, 4.3767, 0.0504], [4.378, 4.3762, 7.2322], [4.3772, 8.7769, -4.3317], [4.3773, 8.7681, -0.0003], [4.3772, 8.828, 4.2894], [8.6807, -4.3783, -4.4655], [8.7306, 0.0232, -4.3869], [8.7878, -0.034, -0.0029], [8.7774, 4.3767, -4.332], [8.7688, 4.3766, -0.0002], [8.8286, 4.3766, 4.2892], [13.132, -0.0068, 0.0008], [-4.3773, 6.5373, -6.5777], [-2.2061, 6.5452, -8.7552], [-2.1657, 4.3767, -6.5624], [4.377, -2.184, -10.9714], [-2.1756, 6.5435, -4.3927], [-2.1948, 4.3765, -2.1897], [4.3765, 1.8684, -11.108], [-2.11, 10.864, -4.4272], [-2.1649, 8.7122, -2.1896], [-0.0417, 2.164, -10.9445], [2.1096, 2.1089, -13.1824], [2.1639, -0.0431, -10.9445], [0.0272, 2.1967, -6.581], [2.315, 2.3144, -8.8062], [2.1974, 0.0265, -6.581], [-0.0086, 2.1844, -2.1632], [2.1777, 2.177, -4.3127], [2.1854, -0.0087, -2.163], [8.7175, -6.6008, -6.5975], [2.1773, 2.1769, 0.0006], [-6.6001, 8.7168, -6.5974], [0.0269, 6.5565, -6.5808], [2.3147, 6.4392, -8.8055], [2.0752, 4.3764, -6.4157], [-0.008, 6.5686, -2.1629], [2.1775, 6.5763, -4.313], [2.192, 4.3767, -2.1609], [8.7169, -2.1557, -6.5976], [2.1775, 6.5763, 0.0013], [2.1375, 4.3763, 2.1684], [0.0416, 10.9185, -2.1896], [2.2103, 10.9294, -4.3927], [2.1852, 8.7619, -2.1629], [8.7272, 2.1969, -6.5812], [2.2057, 10.9633, -0.0006], [2.1546, 8.7918, 2.1572], [8.7272, 6.5563, -6.5811], [-6.549, 6.545, -8.7549], [2.1654, 13.1314, 2.1923], [4.3774, -2.1664, -6.5626], [6.5453, -2.2068, -8.7554], [6.5379, -4.3783, -6.5778], [4.3771, -2.1954, -2.1896], [6.544, -2.1762, -4.3928], [-2.1834, 4.3766, -10.9713], [4.3772, 2.0746, -6.4163], [6.4389, 2.315, -8.8065], [6.5569, 0.0267, -6.5811], [4.3774, 2.1916, -2.1608], [6.5768, 2.1771, -4.3132], [6.5693, -0.0087, -2.1631], [4.3783, 4.3755, 4.3939], [6.577, 2.1769, 0.001], [-2.1554, 8.7171, -6.5972], [4.3773, 6.6785, -6.4157], [6.4392, 6.4387, -8.8063], [6.679, 4.3766, -6.4163], [4.3772, 6.5617, -2.1609], [6.5769, 6.5761, -4.3128], [6.5624, 4.3765, -2.1609], [4.3774, 6.616, 2.1685], [6.5769, 6.5764, 0.0007], [6.6164, 4.3766, 2.1682], [13.1313, -1.87, -2.353], [6.6452, 6.6443, 4.3275], [-1.869, 13.1324, -2.353], [4.3773, 10.9486, -2.1896], [-2.2108, 2.1746, -13.148], [6.5694, 8.7623, -2.1631], [4.3773, 10.9708, 2.1771], [-2.206, 2.2082, -8.755], [6.5996, 8.7911, 2.1573], [13.1321, 2.1824, -2.2164], [-2.1757, 2.2097, -4.3932], [6.5898, 8.7956, 6.5654], [8.713, -2.1651, -2.1896], [10.8644, -2.1106, -4.4285], [1.8691, 4.3776, -11.1078], [8.7626, 2.1845, -2.1632], [10.9301, 2.2098, -4.3929], [10.9189, 0.0408, -2.1896], [8.7919, 2.1544, 2.1577], [10.9636, 2.2049, -0.0004], [2.1973, 8.7269, -6.5809], [8.7626, 6.5685, -2.163], [2.1752, -2.2114, -13.148], [10.9491, 4.3767, -2.1897], [8.7919, 6.599, 2.1576], [2.2088, -2.2068, -8.755], [10.9716, 4.3765, 2.1772], [8.7971, 6.59, 6.5654], [2.2103, -2.1763, -4.3931], [2.1829, 13.1316, -2.2164], [13.132, 2.1646, 2.1924], [6.5455, -6.5499, -8.755], [6.557, 8.7266, -6.581], [4.3771, 2.1372, 2.168]]}}}, {"form": 2, "energy, eV": {"r²SCAN": 0.07, "PBEsol": 0.07, "RPBE": 0.15}, "in r²SCAN": {"parts": ["Zr on Al's site", {"part": "Al interstitial", "neighbours": {"Al": "1 at 2.47", "Zr": "1 at 2.58, 4 at 2.59"}}], "the parts' distances from each other, from an antisite's lattice site": [2.08], "its vibrations' entropy over form 1's, with thermal expansion, in k": -2.8, "its share of these defects at 300 °C": 0.02}}, {"form": 3, "energy, eV": {"r²SCAN": 0.73, "PBEsol": 0.53, "RPBE": 0.9}, "in r²SCAN": {"parts": [{"part": "Zr interstitial", "neighbours": {"Zr": "1 at 2.34, 2 at 2.60", "Al": "1 at 2.68"}}], "dumbbell": "Zr and Zr share Zr's site, 2.34 Å apart along about ⟨-111⟩.", "other atoms far off any site, with that distance": [["Zr", 1.17]]}}], "hops, with energies likewise": [{"hop": 1, "from form": 2, "to form": 2, "moves": ["Zr goes 3.38 Å along about ⟨001⟩, from Al's site to Al's site", "Al goes 2.14 Å along about ⟨001⟩, from off the sites to Al's site", "Al goes 2.14 Å along about ⟨001⟩, from Al's site to off the sites"], "saddle, eV": {"r²SCAN": 0.66, "PBEsol": 0.48, "RPBE": 0.76}}, {"hop": 2, "from form": 2, "to form": 1, "moves": ["Zr goes 3.9 Å along about ⟨001⟩, from Al's site to Al's site", "Al goes 2.91 Å along about ⟨001⟩, from Al's site to off the sites", "Al goes 2.13 Å along about ⟨001⟩, from off the sites to Al's site"], "saddle, eV": {"r²SCAN": 0.66, "PBEsol": 0.48, "RPBE": 0.76}}, {"hop": 3, "from form": 2, "to form": 2, "moves": ["Zr goes 2.63 Å, from Zr's site to Al's site", "Zr goes 2.63 Å, from Al's site to Zr's site", "Al goes 2.06 Å along about ⟨001⟩, from off the sites to Al's site", "Al goes 2.06 Å along about ⟨001⟩, from Al's site to off the sites"], "saddle, eV": {"r²SCAN": 0.7, "PBEsol": 0.5, "RPBE": 0.79}, "r²SCAN Vineyard prefactor from form 1, THz": 1.3, "note": "To within 0.15 Å, its saddle is also that of hop 4, and they share its rate in the diffusion."}, {"hop": 4, "from form": 2, "to form": 1, "moves": ["Zr goes 2.97 Å along about ⟨011⟩, from Zr's site to Al's site", "Al goes 2.83 Å along about ⟨001⟩, from Al's site to off the sites", "Zr goes 2.71 Å, from Al's site to Zr's site", "Al goes 2.08 Å along about ⟨001⟩, from off the sites to Al's site"], "saddle, eV": {"r²SCAN": 0.7, "PBEsol": 0.5, "RPBE": 0.79}, "r²SCAN Vineyard prefactor from form 1, THz": 1.3, "note": "To within 0.15 Å, its saddle is also that of hop 3, and they share its rate in the diffusion."}, {"hop": 5, "from form": 3, "to form": 2, "moves": ["Zr goes 2.01 Å, from off the sites to Al's site", "Al goes 1.86 Å, from Al's site to off the sites", "Zr goes 1.06 Å, from off the sites to Zr's site"], "saddle, eV": {"r²SCAN": 0.81, "PBEsol": 0.62, "RPBE": 0.95}, "r²SCAN Vineyard prefactor from form 1, THz": 1.0, "note": "To within 0.15 Å, its saddle is also that of hop 6, and they share its rate in the diffusion."}, {"hop": 6, "from form": 2, "to form": 1, "moves": ["Al goes 3.53 Å", "Zr swings aside and back"], "saddle, eV": {"r²SCAN": 0.81, "PBEsol": 0.62, "RPBE": 0.95}, "note": "To within 0.15 Å, its saddle is also that of hop 5, and they share its rate in the diffusion."}], "directions": {"in any direction": {"the hops in one period of r²SCAN's route, each in some orientation and sense": [4, 4], "limiting hop": {"r²SCAN": 4, "PBEsol": 3, "RPBE": 4}, "migration barrier, eV": {"r²SCAN": 0.7, "PBEsol": 0.5, "RPBE": 0.79, "spread": "0.29 eV, or 43% of their mean size"}, "activation energy, with its formation, eV": {"r²SCAN": 4.93, "PBEsol": 4.89, "RPBE": 4.76, "spread": "0.17 eV, or 4% of their mean size"}, "r²SCAN migration volume": -3.7, "rates": {"r²SCAN unstable mode, i THz": 1.4, "r²SCAN Vineyard prefactor from form 1, in the fixed cell, THz": 1.3, "prefactor with thermal expansion, as used, THz": 0.65, "prefactor in a method with another limiting hop or lowest form, from r²SCAN's vibrations of those, with thermal expansion, as used, THz": {"PBEsol": 0.64}, "log10 of the passages over one such saddle each way, per second, over the number of defects in the lowest form": {"100 °C": {"r²SCAN": 2.3, "PBEsol": 5.1, "RPBE": 1.2, "spread": 3.9}, "300 °C": {"r²SCAN": 5.6, "PBEsol": 7.4, "RPBE": 4.9, "spread": 2.5}, "400 °C": {"r²SCAN": 6.5, "PBEsol": 8.1, "RPBE": 5.9, "spread": 2.2}}}, "log10 of the defect's own diffusion coefficient at 300 °C, in cm²/s": {"r²SCAN": -8.9, "PBEsol": -7.2, "RPBE": -9.7}, "limiting saddle, in r²SCAN": {"moving atoms": [{"element": "Zr", "off the straight line": 0.7, "neighbours": {"Zr": "1 at 2.48, 1 at 2.54, 1 at 2.90, 1 at 2.92, 1 at 3.18", "Al": "1 at 2.64, 1 at 2.83"}}, {"element": "Al", "off the straight line": 0.24, "neighbours": {"Zr": "1 at 2.64, 1 at 2.81, 1 at 2.89, 1 at 2.93, 1 at 2.98, 1 at 3.02, 1 at 3.04, 1 at 3.17, 1 at 3.24, 1 at 3.40, 1 at 3.42"}}, {"element": "Zr", "off the straight line": 0.6, "neighbours": {"Zr": "1 at 2.48, 1 at 2.54, 1 at 2.90, 1 at 2.92, 1 at 3.18", "Al": "1 at 2.64, 1 at 2.83"}}, {"element": "Al", "off the straight line": 0.23, "neighbours": {"Zr": "1 at 2.64, 1 at 2.81, 1 at 2.89, 1 at 2.93, 1 at 2.98, 1 at 3.02, 1 at 3.04, 1 at 3.17, 1 at 3.24, 1 at 3.40, 1 at 3.42"}}], "structure": {"elements, in order": "Al32Zr97", "positions": [[-4.3702, 4.3813, -8.7548], [-4.3777, 4.3771, -4.3722], [-4.3479, 8.6819, -4.2758], [-0.0549, 0.0018, -13.067], [0.0099, 0.0151, -8.7596], [-0.0053, -0.0031, -4.372], [-0.043, -0.0074, -0.0307], [-0.0152, 4.3737, -8.7297], [-0.0036, 4.3717, -4.3706], [-0.0118, 4.3706, -0.0197], [0.0116, 8.761, -4.3491], [0.0034, 8.7598, 0.0018], [0.0052, 13.1346, 0.0032], [4.3815, -4.3842, -8.7524], [4.3836, -4.397, -4.4007], [4.3838, 0.007, -8.7582], [4.3896, -0.0105, -4.3922], [4.4757, -0.2255, -0.3574], [4.3649, 4.3872, -8.7317], [4.3708, 4.3696, -4.3656], [4.3476, 4.4497, -0.0927], [4.2792, 4.6019, 4.7432], [4.3731, 8.7608, -4.3714], [4.3775, 8.7543, 0.0034], [4.3701, 8.7503, 4.386], [8.7682, -4.3877, -4.3687], [8.7699, 0.0029, -4.394], [8.7412, 0.0095, -0.0002], [8.7447, 4.3616, -4.3641], [8.8097, 4.3748, -0.0568], [8.7976, 4.384, 4.4168], [13.1259, 0.0187, 0.0318], [-4.3806, 6.5581, -6.5486], [-2.1654, 6.5338, -8.7605], [-2.1946, 4.3782, -6.5554], [4.3835, -2.2056, -10.9164], [-2.1719, 6.5424, -4.3501], [-2.1923, 4.369, -2.1824], [4.3731, 2.2126, -10.9157], [-2.1411, 10.9174, -4.3682], [-2.1703, 8.7635, -2.1713], [0.0169, 2.1966, -10.9414], [2.251, 2.2044, -13.2152], [2.1893, 0.0258, -10.9316], [-0.0106, 2.1843, -6.5517], [2.1831, 2.1941, -8.7282], [2.2042, 0.0101, -6.5661], [-0.0009, 2.1838, -2.1876], [2.1876, 2.1826, -4.3775], [2.173, -0.0138, -2.2292], [8.7119, -6.5675, -6.5627], [2.141, 2.2142, 0.0], [-6.938, 8.5602, -6.4847], [0.0033, 6.5635, -6.5496], [2.1728, 6.5792, -8.7158], [2.1866, 4.3751, -6.5532], [-0.0002, 6.5658, -2.1844], [2.1887, 6.5654, -4.3721], [2.1701, 4.368, -2.1976], [8.7515, -2.1867, -6.5742], [2.1718, 6.5891, -0.0189], [2.066, 4.3965, 2.1444], [0.001, 10.9476, -2.1812], [2.2013, 10.9478, -4.3661], [2.1921, 8.7626, -2.1864], [8.765, 2.1924, -6.5719], [2.1952, 10.9441, 0.0058], [2.1944, 8.7533, 2.1866], [8.6762, 6.5041, -6.5535], [-6.5515, 6.5347, -8.7778], [2.1884, 13.1453, 2.1916], [4.3803, -2.1892, -6.5727], [6.5659, -2.1887, -8.7514], [6.5726, -4.3856, -6.5752], [4.4002, -2.268, -2.2841], [6.5817, -2.2026, -4.4083], [-2.1685, 4.3613, -10.9461], [4.3774, 2.1884, -6.5619], [6.567, 2.1941, -8.7465], [6.5679, 0.0016, -6.5705], [4.3812, 2.1642, -2.2081], [6.5715, 2.1825, -4.3953], [6.6278, -0.0095, -2.2685], [4.7465, 3.3363, 2.4776], [6.5037, 2.1724, 0.0914], [-2.0662, 8.7354, -6.5131], [4.374, 6.5658, -6.5509], [6.5373, 6.572, -8.7412], [6.5505, 4.3666, -6.5578], [4.3713, 6.5821, -2.2076], [6.5328, 6.5564, -4.3504], [6.5652, 4.3508, -2.192], [4.3802, 6.5735, 2.18], [6.5835, 6.6179, -0.0456], [6.9378, 4.5719, 2.1152], [13.1097, -2.1105, -2.085], [6.5514, 6.5968, 4.4089], [-2.1732, 13.1454, -2.1394], [4.3783, 10.9518, -2.1808], [-2.2046, 2.1941, -13.1215], [6.5594, 8.7718, -2.1808], [4.3775, 10.9431, 2.193], [-2.1897, 2.1882, -8.7458], [6.5664, 8.7409, 2.1945], [13.131, 2.1798, -2.188], [-2.1952, 2.1873, -4.3743], [6.5537, 8.7578, 6.5711], [8.7545, -2.1891, -2.1844], [10.9201, -2.1572, -4.3628], [2.1267, 4.3861, -10.8554], [8.7379, 2.1801, -2.1826], [10.9443, 2.1884, -4.3781], [10.9231, 0.0153, -2.1777], [8.7974, 2.1893, 2.1937], [10.9593, 2.1824, -0.0021], [2.1823, 8.7623, -6.5487], [8.7547, 6.5658, -2.1846], [2.171, -2.2412, -13.0781], [10.9501, 4.3597, -2.1882], [8.8336, 6.6274, 2.1848], [2.2219, -2.1797, -8.7737], [10.9524, 4.3723, 2.1773], [8.7547, 6.5659, 6.5705], [2.2174, -2.1954, -4.3822], [2.201, 13.1286, -2.185], [13.1323, 2.1883, 2.1929], [6.5533, -6.5711, -8.7579], [6.5569, 8.7592, -6.5462], [4.0086, 1.0395, 1.9087]]}}}}, "in a cell of 108 sites, which isn't used": {"effective formation energy, eV": {"r²SCAN": 4.19, "PBEsol": 4.35, "RPBE": 3.95}, "migration barrier, eV": {"in any direction": {"r²SCAN": 0.67, "PBEsol": 0.47, "RPBE": 0.74}}}, "for reference, copper's vacancy, calculated alike": {"migration barrier, eV": {"r²SCAN": 0.81, "PBEsol": 0.82, "RPBE": 0.69}, "activation energy, with its formation, eV": {"r²SCAN": 1.96, "PBEsol": 2.07, "RPBE": 1.68}}, "run_times": ["r²SCAN relaxation of the crystal, and its stresses in each functional, in our DFT code (4 atoms): 29 s on 16 vCPUs (AMD EPYC).", "r²SCAN relaxation in our DFT code, 2 runs (108 to 109 atoms): 23 to 441 s each on 16 vCPUs (AMD EPYC).", "r²SCAN single point, with a search for lower electronic states, in our DFT code (108 atoms): 267 s on 16 vCPUs (AMD EPYC).", "PBEsol single point, with a search for lower electronic states, in our DFT code (108 atoms): 132 s on 16 vCPUs (AMD EPYC).", "RPBE single point, with a search for lower electronic states, in our DFT code (108 atoms): 151 s on 16 vCPUs (AMD EPYC).", "r²SCAN vibrations in our DFT code, 9 runs (108 to 129 atoms): 10 to 396 s each on one H200.", "search for forms and paths on a learned potential, 2 runs (109 to 129 atoms): 2,511 to 3,342 s each on 16 vCPUs (AMD EPYC).", "r²SCAN single points on proposed structures in our DFT code, 2 runs (109 atoms): 303 to 320 s each on 16 vCPUs (AMD EPYC).", "r²SCAN relaxation in our DFT code, 8 runs (109 to 129 atoms): 7 to 21 s each on one H200.", "r²SCAN climbing-image elastic band in our DFT code, 13 runs (109 to 129 atoms): 24 to 58 s each on one H200.", "r²SCAN single point, with a search for lower electronic states, in our DFT code, 16 runs (109 to 129 atoms): 17 to 29 s each on one H200.", "PBEsol single point, with a search for lower electronic states, in our DFT code, 16 runs (109 to 129 atoms): 11 to 18 s each on one H200.", "RPBE single point, with a search for lower electronic states, in our DFT code, 16 runs (109 to 129 atoms): 12 to 19 s each on one H200.", "r²SCAN single points on proposed structures in our DFT code, 3 runs (129 atoms): 7 to 13 s each on one H200."]}